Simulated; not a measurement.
{"reaction": "SnCl4 + (CH3)2NNH2 → Sn(CH3N(CH3)NH)Cl3 + HCl", "what": "Protolysis in the gas: the CH3N(CH3)NH of (CH3)2NNH2 takes the place of Cl on Sn, and that leaves with its H.", "about": "One reaction of two uncharged molecules in the gas. The first is a precursor for atomic layer or chemical vapour deposition, a fragment of one or the product of its earlier exchanges, and the other a co-reactant, etchant, by-product or radical that it may meet. Such reactions run where doses overlap, and are only analogues of those on a surface. The reaction was listed by rule, so the same pair may react faster in another way, and its molecules may never have been made. Each is taken as a monomer, though some, such as BH3 and many of Al's, dimerise. Formulas show which atoms are joined, and no multiple bonds.", "method": {"program": "PySCF 2.15.1, in Gaussian basis sets with density fitting. Elements beyond Kr have scalar-relativistic core potentials, and lighter ones no relativity.", "search": "The learned potential OrbMol-v2 searched each molecule's shapes, conformers and spins. It sought the path from random guesses with the bonds half made, and by drawing the free molecules together, and followed each saddle down on both sides. Isomers of one complex are taken to interconvert freely.", "structures": "The lowest few forms of each molecule and the lowest path's saddles were relaxed in ωB97X-D3(BJ), in def2-TZVP with def2-SVP on C and H. So were that path's intermediates, and the reactants' complex and the deepest one where the potential binds them by over 34 kJ/mol, in one whole spin. That functional also gave the harmonic vibrations (by finite differences), the dipoles, the Mayer bond orders and the Hirshfeld charges, whose free atoms are spherical, spin-restricted Hartree–Fock ones.", "energies": "Single points on those structures in def2-TZVPD, with no counterpoise correction. ωB97M-V is the main method, and each molecule has the spin that is lowest in it. Open shells are unrestricted, and so is a singlet saddle, pair's complex or molecule with a partly filled d shell, where ωB97X-D3(BJ) finds that lower. Those states were tested for stability only in that functional, from which the others start. The d⁰ molecules of Cr, Ru and Os were tested too, unless a doubt says otherwise, but are taken as open shells only where all four functionals prefer that by 8 kJ/mol or more, since exact exchange favours it. Other singlet molecules are restricted and untested. r²SCAN has no exact exchange, and usually puts barriers too low. Spin–orbit coupling is left out, but for the levels of free O, OH and halogen atoms, which are from separate first-order PBE0 runs in our DFT code.", "CCSD(T)": "On restricted Hartree–Fock orbitals with a frozen core, in def2-TZVPP, plus MP2's change on going to def2-QZVPP. It isn't extrapolated to a complete basis. Transition metals' outer s and p shells, and the d shells of Ga to Br and In to I, are correlated in these valence bases with no counterpoise correction, which overbinds their saddles and complexes (by up to 26 kJ/mol, or 39%, in a few tests in MP2).", "thermal_terms": "Ideal gases at 1 bar, of rigid rotors with unscaled harmonic vibrations, each in one conformer. The entropy of modes under about 100 cm⁻¹ is damped by Grimme's formula. All the methods share these terms.", "rates": "Transition-state theory from the free reactants over each saddle, with Eckart's tunnelling. That is in series with their meeting, as hard spheres 5 Å across, and with the products' parting, by detailed balance with such a meeting (or for a single product, with its falling apart at kT/h). They're forward rates, in the limit of high pressure, with any complex in a steady state. An error of 10 kJ/mol changes one eightfold at 300 °C. The shared entropies' error can be tenfold too, and isn't in the spread."}, "known_errors": ["Against measurements on small molecules, ωB97M-V missed three of our five marks. Its reaction enthalpies are off by 7 kJ/mol on average (8%) in 27 cases with no transition metal, which passed, and by 20 (24%) in 14 with one, which missed. Its 16 rates of abstraction are off threefold on average, which passed. Its 12 other rates are off twentyfold, and their changes between like cases by 106%, which missed. The worst are its only two of transition metals: Ti(NMe2)4 with NH3 is ten million times too slow, for no known reason, and Fe(CO)4 with H2, which changes spin, 20,000 times too fast. Its 20 activation energies are off by 7 kJ/mol (42%), which missed. In that order CCSD(T), which lacks that Ti case, is off by 6%, 16%, elevenfold, eightfold and 21%. Four more cases have no calculated rate. Nearly all the rates are of silanes and germanes, and none is of Mo, W, Ru, Rh or Ir, nor of an exchange between centres, a silylation, an addition to an oxo or a transfer of O.", "In 47 random cases with a rate, most of them small, a separate search from other random starts gave one over ten times higher in 1 (2%), by 300,000 times, and over ten times lower in 2.", "DFT refines only the potential's lowest saddle for a stage, unless that fails. "], "molecules": {"SnCl4": {"spin": "singlet", "reacting_bonds": ["Sn–Cl 2.28 Å, order 1.04"], "charges_e": ["Sn +0.56"], "dipole_D": 0.02, "symmetry_number": 12}, "(CH3)2NNH2": {"spin": "singlet", "reacting_bonds": ["H–N 1.01 Å, order 0.99"], "dipole_D": 1.7, "symmetry_number": 1}, "Sn(CH3N(CH3)NH)Cl3": {"spin": "singlet", "reacting_bonds": ["Sn–N 1.98 Å, order 0.98; summed over that group's 2 donor atoms, 1.04"], "charges_e": ["Sn +0.59"], "dipole_D": 3.76, "symmetry_number": 1}, "HCl": {"spin": "singlet", "reacting_bonds": ["H–Cl 1.28 Å, order 0.99"], "dipole_D": 1.26, "symmetry_number": 1}}, "reaction_enthalpy_at_298_K_kJ_mol": {"ωB97M-V": 57.2, "PW6B95-D3(BJ)": 61.6, "PBE0-D3(BJ)": 59.8, "r²SCAN-D4": 59.2, "CCSD(T)": 50.8, "range": "10.8 kJ/mol, 19% of their mean size", "signs": "agree"}, "of_which_zero_point_kJ_mol": -14.0, "reaction_entropy_at_298_K_J_mol_K": -9.9, "ωB97M-V_reaction_free_energy_at_1_bar_kJ_mol": {"100 °C": 61.5, "200 °C": 63.2, "300 °C": 64.9, "400 °C": 66.4}, "paths": [{"whole_spin": "singlet", "tries": 128, "path": "The lowest found. A lower one may exist.", "stages": [{"saddle_between": "the reactants' complex and the products' complex, by descents on the potential, whose saddle is like this one", "imaginary_mode_cm-1": "498i", "enthalpy_over_the_free_reactants_at_298_K_kJ_mol": {"ωB97M-V": 48.9, "PW6B95-D3(BJ)": 53.2, "PBE0-D3(BJ)": 39.2, "r²SCAN-D4": 35.2, "CCSD(T)": 45.1, "range": "18.0 kJ/mol, 41% of their mean size", "signs": "agree"}, "of_which_zero_point_kJ_mol": -11.1, "entropy_at_298_K_J_mol_K": -162.8, "parting": ["Sn–Cl 3.20 Å, order 0.21", "H–N 1.38 Å, order 0.29"], "forming": ["Sn–N 2.06 Å, order 0.80; summed over that group's 2 donor atoms, 0.84", "H–Cl 1.47 Å, order 0.66"], "charge_on_the_first_reactants_atoms_e": -0.17, "structure_Å": "Sn 0.00 0.00 0.00; Cl 1.02 2.88 -0.95; Cl 1.64 -0.67 -1.42; Cl -0.58 -1.88 1.19; Cl -1.95 0.69 -0.96; C 2.85 1.86 2.16; H 3.12 2.20 1.15; H 3.74 1.41 2.63; H 2.52 2.73 2.77; N 1.81 0.83 2.06; C 1.43 0.30 3.37; H 1.02 1.09 4.03; H 0.69 -0.49 3.24; H 2.32 -0.13 3.85; N 0.68 1.37 1.38; H 0.95 2.28 0.39; H -0.02 1.75 2.02"}], "lowest_complexes_found": [{"what": "the reactants' complex", "enthalpy_over_the_free_reactants_at_298_K_kJ_mol": {"ωB97M-V": -79.4, "PW6B95-D3(BJ)": -76.3, "PBE0-D3(BJ)": -78.7, "r²SCAN-D4": -83.6, "range": "7.3 kJ/mol, 9% of their mean size", "signs": "agree"}, "entropy_at_298_K_J_mol_K": -180.1, "parting": ["Sn–Cl 2.33 Å, order 0.91", "H–N 1.02 Å, order 0.97"], "forming": ["Sn–N 2.34 Å, order 0.47; summed over that group's 2 donor atoms, 0.51", "H–Cl 2.57 Å, order 0.04"], "charge_on_the_first_reactants_atoms_e": -0.24}]}], "rates": {"°C": [100, 200, 300, 400], "log10_rate_constant_cm3_per_molecule_and_s": {"ωB97M-V": [-21.9, -20.4, -19.4, -18.7], "PW6B95-D3(BJ)": [-22.5, -20.9, -19.8, -19.0], "PBE0-D3(BJ)": [-20.5, -19.3, -18.5, -17.9], "r²SCAN-D4": [-20.0, -18.9, -18.1, -17.6], "CCSD(T)": [-21.4, -20.0, -19.0, -18.4], "range": [2.5, 2.0, 1.7, 1.4]}, "ωB97M-V_log10_chance_per_collision": [-12.4, -10.9, -10.0, -9.3], "ωB97M-V_limited_at_300_°C_by": "a saddle", "ωB97M-V_tunnelling_factor_at_the_highest_saddle": [1.0, 1.0, 1.0, 1.0]}, "run_times": ["search over shapes, conformers and spins, with the learned potential OrbMol-v2, 4 runs (2 to 15 atoms): 10 to 71 s each on 4 vCPUs (AMD EPYC, Intel Xeon).", "ωB97X-D3(BJ) relaxations and vibrations, and single points in four functionals, in PySCF, 2 runs (5 to 15 atoms): 148 to 1,695 s each on 8 vCPUs (AMD EPYC, Intel Xeon).", "ωB97X-D3(BJ) relaxations and vibrations, and single points in four functionals, in PySCF, 2 runs (2 to 12 atoms): 8 to 291 s each on 4 vCPUs (AMD EPYC).", "search for a reaction's path, with the learned potential OrbMol-v2, 2 runs (17 atoms): 248 to 464 s each on 16 vCPUs (AMD EPYC, Intel Xeon).", "ωB97X-D3(BJ) saddle search and vibrations, and single points in four functionals, in PySCF (17 atoms): 984 s on 16 vCPUs (AMD EPYC).", "ωB97X-D3(BJ) relaxation of a complex, its vibrations, and single points in four functionals, in PySCF (17 atoms): 992 s on 16 vCPUs (AMD EPYC).", "CCSD(T) in a triple-zeta basis, and MP2 in that and a quadruple-zeta one, in PySCF, 2 runs (15 to 17 atoms): 2,756 to 5,040 s each on 32 vCPUs (AMD EPYC).", "CCSD(T) in a triple-zeta basis, and MP2 in that and a quadruple-zeta one, in PySCF, 2 runs (5 to 12 atoms): 290 to 357 s each on 8 vCPUs (AMD EPYC).", "CCSD(T) in a triple-zeta basis, and MP2 in that and a quadruple-zeta one, in PySCF (2 atoms): 4 s on 4 vCPUs (AMD EPYC)."]}